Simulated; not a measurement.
{"property": "nucleation of a metal on a surface: a small cluster, flat against heaped", "metal": "Pt", "atoms": 6, "substrate": "Ir(111)", "series": ["Pt clusters on Ir(111), by the number of atoms", "Clusters of 6 atoms on Ir(111), by the metal", "Clusters of 6 Pt atoms, by the substrate"], "slab": "The slab was cut from the bulk crystal, and its lowest 32 atoms are held. Its cell has 64 atoms.", "method": "Plane-wave PAW DFT, with a dipole correction, a 3×3 k-mesh and 0.15 eV of Gaussian smearing, from which the energies are extrapolated to none. r²SCAN+rVV10 (cutoff 570 eV) chose the structures. RPBE (420 eV) and PBEsol (420 eV) relaxed those again wherever they give a value, with no wider search. Each of these has its own lattice constant. In the DFT code each final energy had a search for lower electronic states with collinear spins, which doesn't try every magnetic order. There is no spin–orbit, zero-point or thermal term, and no vibrations were calculated. The free atom is in each method's lowest state, which needn't be the real atom's.", "search": "The learned potentials PET-MAD-S v1.6.0 and PET-OMat-S v1.0.0 (with D3) relaxed 220 random, grown and altered starts, and any that split or came within 4.3 Å of its periodic image was dropped. r²SCAN+rVV10 at 450 eV on a 2×2 k-mesh shifted off Γ began to relax 20 of their low structures, and went on with 6, of which 2 had the full settings. A potential also chose some of the relaxations' steps, but every structure here ends on DFT's own forces (at most 0.06 eV/Å, or 0.08 in the other relaxed methods).", "definitions": "A cluster is heaped if an atom sits on top of others, or stands over 1.2 Å above one and clearly further from the slab, so an upright one counts. Any other is called flat, and can be tilted, puckered or even three-dimensional. Either may be a saddle. One under which a bond of the slab has parted counts apart, as reacted. Reactions, alloying and defects weren't searched for. But for their difference, the energies are of the lower of flat and heaped, and a positive binding is a gain.", "known_errors": "This method missed our own marks against measurements. In r²SCAN+rVV10, dimers' binding on metals had a median error of 47% (0.09 eV; always guessing the measured median gives 34%), too strong in 6 of 14, with the right sign in 10 of 11 changes over 0.1 eV. Lone atoms' binding, nearly all on metals, had a median error of 26% (0.53 eV; always guessing the measured median gives 15%), too strong in 21 of 26, with the right sign in 48 of 62 changes over 0.1 eV. Whether the flat cluster of six is the lower gave the observed wetting in 50 of 59 pairs, and wrongly said 'wets' in 9 and 'does not wet' in 0, while guessing that metals alone are wetted gets 50. No nitride, silica or passivated face was among these. A search of twice the effort from another seed, on 25 random pairs of this sort, ended over 0.1 eV lower for 8 of 129 structures and as much higher for 1 (by at most 1.2 eV, or 11% of that one's binding against free atoms). It found 6 forms that the first hadn't, and missed 3. With a denser mesh (and a metal one layer thicker) or a wider sheet, the binding per atom of 12 clusters of four against free atoms moved by at most 0.09 eV (2%). Heaped less flat moved by at most 0.11 eV (10% of its mean size), but for one case whose new search missed the lowest heap, by 2.0 eV.", "doubts": ["Some of these results are doubtful; see the notes after them."], "energies_eV": {"heaped less flat, for the whole cluster (positive if flat is lower)": {"r²SCAN+rVV10": 1.11, "RPBE": 0.95, "PBEsol": 1.11}, "binding per atom, against lone adatoms": {"r²SCAN+rVV10": 0.53, "RPBE": 0.37, "PBEsol": 0.6}, "binding of the last atom, against a lone adatom": {"r²SCAN+rVV10": 1.0, "RPBE": 0.75, "PBEsol": 1.06}, "energy per atom over the bulk metal": {"r²SCAN+rVV10": 0.41, "RPBE": 0.23, "PBEsol": 0.42}, "binding per atom, against free atoms": {"r²SCAN+rVV10": 5.7, "RPBE": 4.6, "PBEsol": 5.99}, "binding against two clusters, of 4 and 2 atoms": {"r²SCAN+rVV10": 1.49, "RPBE": 1.08, "PBEsol": 1.62}, "binding against two clusters, of 3 and 3 atoms": {"r²SCAN+rVV10": 1.22, "RPBE": 0.78, "PBEsol": 1.42}}, "agreement_on_the_sign": {"heaped less flat, for the whole cluster (positive if flat is lower)": "all 3 methods agree", "binding per atom, against lone adatoms": "all 3 methods agree"}, "structures_in_r²SCAN+rVV10": {"surface_cell_ang": [[10.84, 0.0], [5.42, 9.39]], "flat": {"shape": "planar", "raised_atoms": 0, "distances_between_neighbours_ang": [2.65, 2.65, 2.65, 2.65, 2.65, 2.65, 2.74, 2.74, 2.74], "each_atom's_nearest_in_the_slab_ang": ["Ir 2.69, Ir 2.69, Ir 2.70", "Ir 2.69, Ir 2.69, Ir 2.70", "Ir 2.69, Ir 2.69, Ir 2.70", "Ir 2.60, Ir 2.60, Ir 2.65", "Ir 2.60, Ir 2.60, Ir 2.65", "Ir 2.60, Ir 2.60, Ir 2.65"], "heights_over_the_clean_slab's_highest_atom_but_H_ang": [2.19, 2.19, 2.19, 2.1, 2.1, 2.1], "largest_move_of_a_slab_atom_but_H_ang": 0.08, "bader_charge_e": -0.7, "atoms'_Hirshfeld_moments_muB": [0.0, 0.0, 0.0, 0.0, 0.0, 0.0], "moment_of_the_cell_muB": 0.0, "work_function_eV": 5.02, "binding_within_the_cluster_lifted_off_and_frozen_eV": 18.23, "binding_of_that_frozen_cluster_to_the_slab_eV": 15.98, "distance_to_its_periodic_image_ang": 5.6, "atoms_from_its_middle_ang": ["Pt -1.37 0.79 0.05", "Pt 1.37 0.79 0.05", "Pt 0.00 -1.58 0.05", "Pt 2.65 -1.53 -0.05", "Pt -2.65 -1.53 -0.05", "Pt 0.00 3.05 -0.05"], "nearest_slab_atoms_ang": ["Ir 1.36 -2.42 -2.12", "Ir -1.42 2.39 -2.12", "Ir 1.42 2.39 -2.12", "Ir 2.78 0.04 -2.12", "Ir -2.78 0.04 -2.12", "Ir -1.36 -2.42 -2.12", "Ir -4.09 -2.36 -2.11", "Ir 4.09 -2.36 -2.11", "Ir 0.00 4.72 -2.11", "Ir 0.00 0.00 -2.14"]}, "heaped": {"shape": "three-dimensional", "raised_atoms": 1, "distances_between_neighbours_ang": [2.55, 2.61, 2.61, 2.61, 2.64, 2.64, 2.81, 2.81, 2.84, 2.84], "each_atom's_nearest_in_the_slab_ang": ["Ir 2.54, Ir 2.68, Ir 2.76", "Ir 2.61, Ir 2.62, Ir 2.64", "Ir 2.53, Ir 2.68, Ir 2.76", "Ir 3.66", "Ir 2.60, Ir 2.60, Ir 2.61", "Ir 2.61, Ir 2.62, Ir 2.64"], "heights_over_the_clean_slab's_highest_atom_but_H_ang": [2.15, 2.11, 2.15, 3.48, 2.05, 2.11], "largest_move_of_a_slab_atom_but_H_ang": 0.09, "bader_charge_e": -0.6, "atoms'_Hirshfeld_moments_muB": [0.0, 0.0, 0.0, 0.0, 0.0, 0.0], "moment_of_the_cell_muB": 0.0, "work_function_eV": 5.25, "binding_within_the_cluster_lifted_off_and_frozen_eV": 18.08, "binding_of_that_frozen_cluster_to_the_slab_eV": 15.03, "distance_to_its_periodic_image_ang": 6.0, "atoms_from_its_middle_ang": ["Pt -1.76 -1.75 -0.19", "Pt 2.17 0.25 -0.23", "Pt 0.64 2.40 -0.19", "Pt -0.04 0.02 1.14", "Pt -1.87 1.08 -0.29", "Pt 0.87 -2.01 -0.23"], "nearest_slab_atoms_ang": ["Ir -0.54 1.89 -2.38", "Ir -1.91 -0.47 -2.38", "Ir -3.30 1.90 -2.30", "Ir 3.60 -0.49 -2.28", "Ir 2.22 -2.87 -2.29", "Ir 0.85 -0.49 -2.37", "Ir -0.53 -2.89 -2.29", "Ir 2.23 1.90 -2.29", "Ir -3.24 -2.83 -2.26", "Ir 0.83 4.22 -2.26"]}}, "lone_adatom": {"binding_against_the_free_atom_eV": {"r²SCAN+rVV10": 5.17, "RPBE": 4.22, "PBEsol": 5.4}, "in_r²SCAN+rVV10": {"each_atom's_nearest_in_the_slab_ang": ["Ir 2.56, Ir 2.56, Ir 2.56"], "heights_over_the_clean_slab's_highest_atom_but_H_ang": [2.04], "largest_move_of_a_slab_atom_but_H_ang": 0.05, "bader_charge_e": -0.15, "atoms'_Hirshfeld_moments_muB": [0.0], "moment_of_the_cell_muB": 0.0, "work_function_eV": 5.15}}, "free_atom's_unpaired_electrons": {"r²SCAN+rVV10": 2.0, "RPBE": 2.0, "PBEsol": 2.0}, "bulk_metal_cohesive_energy_eV": {"r²SCAN+rVV10": 6.11, "RPBE": 4.83, "PBEsol": 6.41}, "clean_slab_in_r²SCAN+rVV10": {"work_function_eV": 5.57}, "other_runs": "Those of the lone adatom, the clean slab and the other references are in this pair's record of two atoms, and each smaller cluster's in its own.", "notes_on_the_results": {"doubts": ["With 4, 5 and 6 Pt a learned potential gave a lower structure that came too near its periodic image, such as an endless chain, so a larger cell may hold a lower and longer shape.", "The program questioned the state or energy of the free atom in PBEsol (fractionally_occupied_shell)."]}, "run_times": ["search for a cluster's structures on the learned potential PET-MAD-S v1.6.0 (70 atoms): 410 s on 8 vCPUs (Intel Xeon).", "search for a cluster's structures on the learned potential PET-OMat-S v1.0.0 (70 atoms): 300 s on 8 vCPUs (AMD EPYC).", "r²SCAN+rVV10 points of a first look at a cluster (first steps chosen on PET-MAD-S v1.6.0, corrected to them), in the DFT code, 12 runs (70 atoms): 90 to 278 s each on 8 vCPUs (AMD EPYC, AMD EPYC 9755, Intel Xeon).", "r²SCAN+rVV10 points of a first look at a cluster (first steps chosen on PET-OMat-S v1.0.0, corrected to them), in the DFT code, 8 runs (70 atoms): 84 to 451 s each on 8 vCPUs (AMD EPYC, AMD EPYC 9755, Intel Xeon).", "r²SCAN+rVV10 points that relax a cluster, with the search for lower states (first steps chosen on PET-MAD-S v1.6.0, corrected to them), in the DFT code (70 atoms): 2,037 s on 16 vCPUs (AMD EPYC).", "r²SCAN+rVV10 points that relax a cluster, with the search for lower states (first steps chosen on PET-OMat-S v1.0.0, corrected to them), in the DFT code (70 atoms): 1,967 s on 16 vCPUs (AMD EPYC).", "RPBE points that relax a cluster, with the search for lower states (first steps chosen on PET-MAD-S v1.6.0, corrected to them), in the DFT code (70 atoms): 297 s on 16 vCPUs (AMD EPYC).", "PBEsol points that relax a cluster, with the search for lower states (first steps chosen on PET-MAD-S v1.6.0, corrected to them), in the DFT code (70 atoms): 350 s on 16 vCPUs (AMD EPYC).", "r²SCAN+rVV10 single points of a cluster lifted off its slab, with the search for lower states, in the DFT code, 2 runs (6 atoms): 235 to 916 s each on 8 vCPUs (Intel Xeon).", "RPBE points that relax a cluster, with the search for lower states (first steps chosen on PET-OMat-S v1.0.0, corrected to them), in the DFT code (70 atoms): 758 s on 16 vCPUs (Intel Xeon).", "PBEsol points that relax a cluster, with the search for lower states (first steps chosen on PET-OMat-S v1.0.0, corrected to them), in the DFT code (70 atoms): 243 s on 16 vCPUs (AMD EPYC)."]}